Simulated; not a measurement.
{"series": "Crystals of F and Pt", "what_changes": "the composition, and with it the structure", "about": "These values are gathered from the members' own records, and the series may have further members that aren't given here. A pair of members is compared in the methods that have both. The methods disagree on it if two put it in opposite orders, each by more than any stated margin, and it's otherwise too close to tell if one is within that margin. Signs are counted likewise. A percentage is null where the mean size is within the margin. Agreement between methods doesn't show that they're right.", "quantities": [{"quantity": "the static energy of formation from the elements, in eV an atom", "methods_and_checks": ["Plane-wave PAW DFT, with no Hubbard U or spin–orbit coupling. rev-vdW-DF2 made the structures, and the other functionals are single points on those. Each energy had a search for lower electronic states, and is extrapolated to no smearing. optB88-vdW is close kin to rev-vdW-DF2, so their agreement shows little, and RPBE has no dispersion, which leaves layered and molecular crystals strained or unbound. F is counted from the free molecule. This sort of solid hasn't been checked against measurements here."], "members": [{"member": "PtF6 in Pnma (62)", "rev-vdW-DF2": -1.171, "r²SCAN+rVV10": -1.249, "optB88-vdW": -1.226, "RPBE": -1.055}, {"member": "PtF5 in P2_1/c (14)", "rev-vdW-DF2": -1.223, "r²SCAN+rVV10": -1.332, "optB88-vdW": -1.286, "RPBE": -1.088}, {"member": "PtF4 in Fdd2 (43)", "rev-vdW-DF2": -1.303, "r²SCAN+rVV10": -1.46, "optB88-vdW": -1.377, "RPBE": -1.145}], "agreement": {"margin": 0.01, "all methods": {"on_each_member's_sign": {"agree": 3, "disagree": 0}, "on_each_pair's_order": {"agree": 3, "disagree": 0}}, "r²SCAN+rVV10 against rev-vdW-DF2": {"on_each_member's_sign": {"agree": 3, "disagree": 0}, "on_each_pair's_order": {"agree": 3, "disagree": 0}, "mean_difference": -0.115, "mean_absolute_difference_as_percent_of_the_mean_size": 9.3, "mean_absolute_difference_in_changes_between_members_as_percent_of_their_mean_size": 59.8}, "optB88-vdW against rev-vdW-DF2": {"on_each_member's_sign": {"agree": 3, "disagree": 0}, "on_each_pair's_order": {"agree": 3, "disagree": 0}, "mean_difference": -0.064, "mean_absolute_difference_as_percent_of_the_mean_size": 5.2, "mean_absolute_difference_in_changes_between_members_as_percent_of_their_mean_size": 14.4}, "RPBE against rev-vdW-DF2": {"on_each_member's_sign": {"agree": 3, "disagree": 0}, "on_each_pair's_order": {"agree": 3, "disagree": 0}, "mean_difference": 0.136, "mean_absolute_difference_as_percent_of_the_mean_size": 11.1, "mean_absolute_difference_in_changes_between_members_as_percent_of_their_mean_size": 31.8}}}]}